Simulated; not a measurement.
{"property": "binding of a point defect to a dislocation", "host": "Zr", "host_structure": "hcp", "dislocation": "prismatic ⟨a⟩ edge dislocation", "burgers_vector": "1/3⟨11-20⟩, 3.18 Å long", "line": "[0001]", "glide_plane": "{1-100}", "defect": "Ge in place of Zr", "series": ["Substitutes for Zr, and its vacancy, at the prismatic ⟨a⟩ edge dislocation in Zr, by defect", "Ge in place of Zr at the dislocations of Zr, by dislocation", "Substitutional Ge at the prismatic ⟨a⟩ edge dislocation in hcp elements, by host"], "definition": "The defect's energy in the perfect crystal less that at its best place found at the core, each over the same cell without it, so that a positive value means attraction. The defect is defined by the atoms added and removed, and may take any shape.", "cell": "A periodic cell of 648 atoms, 10.2 Å long along the line, has two straight dislocations of opposite sign. Each lies 25 Å from the nearest other, and the cell was strained to cancel its mean normal stresses across the line, which leaves shear stresses of up to 0.1 GPa. Like dislocations repeat every 43 Å on a glide plane, which makes a split or spread core narrower than a lone one. One dislocation takes the defect.", "method": "Plane-wave PAW DFT in our DFT code, at 0 K, with no vibrations or spin–orbit coupling. Every run has a cutoff of 330 eV (the middle of its fade, and below the program's default for many elements) and Gaussian smearing of 0.25 eV. PBEsol relaxed the structures, at its own lattice. The values in r²SCAN and RPBE are single points on those, scaled to each one's own volume. Each supercell's energy follows our DFT code's search for lower electronic states, magnetic ones included. The reference is a perfect supercell of 256 atoms with the same length along the line. Forces are under 0.02 eV/Å, with the atoms over 13 Å across the line from the defect held, on a 1×1×2 k-mesh that is shifted by a quarter step. Half-shifted meshes of 2×2×6 and 3×3×6 in the two cells, run from the same moments with no new search, change PBEsol's binding by +0.02 eV, which is added to each method's value. They also decide between places within 0.08 eV.", "search": "At the core the learned potential PET-MAD made 47 relaxations, from unlike sites and from random leaps. DFT relaxed 4 structures: the lowest of those and some sites picked for their strain or bonding. The perfect crystal was searched likewise, with 1 in DFT.", "known_errors": "This kind of calculation narrowly missed its check against measurements. r²SCAN gave 9 of 13 bindings within a factor of 1.5 (median error 18%), while H in Al, N in Fe, O in Ta and Ag in Al were 36 to 70% too weak. Differences between like cases had 13 of 16 signs right, but a median error of 53%, where 50% was allowed. That covers only the hosts Al, Fe, Ni, Cu, Ag, Ta and W. In a test with embedded-atom potentials, this cell bound a vacancy 27% more strongly in Mg and 57% more strongly in Zr than a cell over twice as wide. In 5 DFT repeats, a line at least half as long again changed the binding by 0.015 eV (3%) on average. In 11 random cases, a search twice as wide and from another seed changed none by over 0.03 eV (3%). On nine bindings in Al, Cu, Mo and W, eight of them in smaller cells, r²SCAN in VASP differed by 0.012 eV (2%) on average, and by at most 0.035 eV (9%). On 27 in Al, Nb and Ta it differed by 0.029 eV (4%) on average, and most for Fe, whose moments differed too: by 0.12 eV (14%) in Ta, and by 0.23 eV in Nb, where our DFT code found no binding. In 58 tests of r²SCAN, PBEsol and RPBE on small cells, these settings gave forces within 0.5% of those at 600 eV with the default cores.", "binding_energy_eV": {"PBEsol": 0.63, "r²SCAN": 0.88, "RPBE": 0.82}, "agreement": "All find attraction. They span 0.25 eV, or 32% of their mean size.", "by_place": {"about": "PBEsol's binding at each unlike place that it relaxed, on the relaxations' mesh, plus the finer meshes' change of the best place's binding. So the other rows can be 0.1 eV off.", "columns": ["x from the core's middle (Å)", "y", "the clean site's volume (% over the crystal's)", "nearest atoms", "binding (eV)"], "rows": [[1.0, -1.4, -4.2, "11 Zr at 2.76–3.22 Å", 0.63], [4.0, -1.4, -3.3, "11 Zr at 2.79–3.19 Å", 0.45], [19.2, 3.0, 0.0, "12 Zr at 3.02–3.15 Å", 0.06, "between the dislocations"], [2.1, 1.5, 9.0, "10 Zr at 2.75–3.13 Å", -0.63]]}, "structures_in_PBEsol": {"about": "Of the main states. Atoms are given in Å from the guest, with z along the line, and at the core y normal to {1-100}. The crystal's nearest neighbours are 3.17 Å apart. A Löwdin charge depends on its basis, and suits only a comparison of the two places.", "clean_core": {"atoms_unlike_the_crystal's_by_common_neighbour_analysis_in_5.12_ang_of_line": {"other": 16}}, "at_the_core": {"ang_from_the_core's_middle": 1.7, "side": "the extra half-plane's (compressed)", "clean_site's_Voronoi_volume_percent_over_the_crystal's": -4.2, "nearest_atoms": "11 Zr at 2.76–3.22 Å", "ang_off_its_site": 0.09, "host_atoms_that_moved_over_0.3_bonds": 0, "Lowdin_charge_e": -0.52, "moment_added_to_the_cell_muB": 0.0, "atoms": ["Ge 0.00 0.00 0.00", "Zr 2.76 -0.02 0.00", "Zr -2.76 -0.05 0.00", "Zr 0.06 2.83 0.00", "Zr 0.00 -1.56 2.46", "Zr 0.00 -1.56 -2.46", "Zr 1.50 -2.76 0.00", "Zr -1.48 -2.78 0.00", "Zr 1.44 1.20 -2.60", "Zr 1.44 1.20 2.60", "Zr -1.48 1.20 -2.59", "Zr -1.48 1.20 2.59", "Zr 3.01 -1.70 2.57", "Zr 3.01 -1.70 -2.57", "Zr -3.03 -1.69 2.57", "Zr -3.03 -1.69 -2.57", "Zr -3.28 2.97 0.00", "Zr 3.43 2.98 0.00"]}, "in_the_perfect_crystal": {"nearest_atoms": "12 Zr at 3.06–3.08 Å", "ang_off_its_site": 0.0, "host_atoms_that_moved_over_0.3_bonds": 0, "Lowdin_charge_e": -0.5, "moment_added_to_the_cell_muB": 0.0, "atoms": ["Ge 0.00 0.00 0.00", "Zr -1.53 -0.88 2.50", "Zr -1.53 -0.88 -2.51", "Zr 1.53 -0.88 -2.51", "Zr 1.53 -0.88 2.51", "Zr 0.00 1.76 2.51", "Zr 0.00 1.77 -2.51", "Zr 1.51 -2.68 0.00", "Zr -1.56 2.65 0.00", "Zr -1.51 -2.68 0.00", "Zr -3.08 0.03 0.00", "Zr 3.08 0.03 0.00", "Zr 1.57 2.65 0.00", "Zr 3.21 1.86 2.59", "Zr 0.00 -3.71 -2.59", "Zr -3.22 1.86 -2.59", "Zr 0.00 -3.71 2.59", "Zr 3.22 1.86 -2.59", "Zr -3.22 1.86 2.59"]}}, "run_times": ["PBEsol relaxation of the host alone in the dipole's cell, with a search for lower electronic states, in our DFT code (648 atoms): 279 s on one H100.", "a search of a defect's sites and shapes, with the learned potential PET-MAD, 2 runs (256 to 648 atoms): 59 to 212 s each on 16 vCPUs (AMD EPYC, Intel Xeon).", "PBEsol relaxation of the defect in the dipole's cell, with a search for lower electronic states, in our DFT code, 4 runs (648 atoms): 199 to 216 s each on one H100.", "PBEsol single point of the host alone in the dipole's cell, on a finer mesh, in our DFT code (648 atoms): 116 s on one H100.", "PBEsol single point of the defect in the dipole's cell, on a finer mesh, in our DFT code (648 atoms): 137 s on one H100.", "r²SCAN single point of the defect in the dipole's cell, with a search for lower electronic states, in our DFT code (648 atoms): 419 s on one H100.", "r²SCAN single point of the host alone in the dipole's cell, with a search for lower electronic states, in our DFT code (648 atoms): 447 s on one H100.", "RPBE single point of the defect in the dipole's cell, with a search for lower electronic states, in our DFT code (648 atoms): 193 s on one H100.", "RPBE single point of the host alone in the dipole's cell, with a search for lower electronic states, in our DFT code (648 atoms): 210 s on one H100.", "PBEsol relaxation of the host alone in the perfect supercell, with a search for lower electronic states, in our DFT code (256 atoms): 39 s on one H100.", "PBEsol relaxation of the defect in the perfect supercell, with a search for lower electronic states, in our DFT code (256 atoms): 43 s on one H100.", "PBEsol single point of the host alone in the perfect supercell, on a finer mesh, in our DFT code (256 atoms): 26 s on one H100.", "PBEsol single point of the defect in the perfect supercell, on a finer mesh, in our DFT code (256 atoms): 29 s on one H100.", "r²SCAN single point of the defect in the perfect supercell, with a search for lower electronic states, in our DFT code (256 atoms): 69 s on one H100.", "r²SCAN single point of the host alone in the perfect supercell, with a search for lower electronic states, in our DFT code (256 atoms): 64 s on one H100.", "RPBE single point of the defect in the perfect supercell, with a search for lower electronic states, in our DFT code (256 atoms): 38 s on one H100.", "RPBE single point of the host alone in the perfect supercell, with a search for lower electronic states, in our DFT code (256 atoms): 40 s on one H100."]}